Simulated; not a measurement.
{"title": "H dissolved in V₂N, between its sites and at its vacancies", "series": ["H in conducting nitrides, at vacancies", "H in conducting nitrides, between the sites", "Light impurities in V₂N, at N vacancies", "Light impurities in V₂N, at V vacancies", "Light impurities in V₂N, between the sites"], "method": "Plane-wave PAW DFT in VASP 6.6.1, in a neutral periodic cell of the ideal crystal, of fixed size, with no spin–orbit coupling. The supercells have no spin, though PBEsol tested the guest's main structures for a moment. The learned potentials PET-MAD-S 1.6 and PET-OMat-S 1.0 proposed structures and shaped the optimiser's steps, and give none of the values. r²SCAN relaxed them with quicker settings: a coarse 2×2×2 k-mesh, a smearing of 0.2 eV, a cutoff of 400 eV, and softer PAW datasets, some with fewer semicore shells. Those also gave the guest's force constants, by central differences with the host held still. Its final energies are single points at 500 eV, with the recommended or harder datasets, on a 6×6×6 mesh in the coarse mesh's density (Harris's energy), extrapolated from a smearing of 0.1 eV to none. For those each structure was given any symmetry that it had within 0.1 Å, and stretched to those datasets' lattice, which was relaxed at 800 eV. r²SCAN+rVV10, PBEsol and RPBE gave single points at those structures on the coarse mesh, stretched to each one's own lattice (for r²SCAN+rVV10 only to first order, by the pressure), and take r²SCAN's correction for the mesh and its force constants. Each relaxed its own gases and elements.", "search": "Each potential relaxed the guest from starts all over the crystal and within 2.8 Å of each vacancy, and shook the lowest forms. Forms with a neighbour of another element in the vacancy, and the guest at that neighbour's site, were also sought. r²SCAN screened the unlike low ones by single points, and relaxed the likeliest. A lower form can be missed, and the guest meets no other defect or guest. Twenty random cases were searched again, harder and from another seed but with the same potentials. They gave no lower interstitial, and one trap that was 0.04 eV lower. ", "definitions": "A solution energy is that of putting one guest atom in the crystal, in the lowest form found, and is positive where that costs energy. It's static unless it has the zero-point energies, of the guest and the gas alone. At a vacancy the guest may take the empty site or lie beside it, and the removed atom joins its own pure element (N₂ gas; body-centred cubic V), so those energies are lower in a crystal that is poor in that element, and the sites are not for one equilibrium. A binding energy is that gained when an interstitial guest meets a vacancy that is already there. A solubility is the guests per host atom in equilibrium with 1 bar of each named gas, for an ideal gas and guests that don't meet. Above about −2 it only says how far the guest's activity must fall for the solution to be dilute, and any compound that the guest forms with the host would cap it. Values at a temperature count the guest's own harmonic vibrations and its equivalent places, but not the host's vibrations, expansion, melting or changes of phase, which can be worth a decade or two. A relaxation volume is the defect's swelling of the crystal at a fixed shape: the rise in the cell's pressure times its volume, over the bulk modulus for an even scaling of the perfect crystal. A free crystal's can differ much where the crystal is anisotropic or its atoms shift under pressure, and a small one even in sign. The strain energy is roughly what the even swelling would release, and hasn't been taken off.", "known_errors": "We found no sound measurement for this sort of guest and host, so these values are unchecked. In tests, a still finer mesh moved solution and binding energies by up to 0.07 eV (6%) in eight cases, harder datasets at 600 eV by up to 0.04 eV (1%) in six, and a self-consistent density moved five solution energies by up to 0.03 eV (1%). Seventeen metals' vacancies were within 3% of a second program's. The fine mesh's own correction can be 0.6 eV (20 to 60%), so the other methods, which borrow it, aren't wholly independent. The cell's size wasn't tested. Relaxation volumes come from the coarse mesh, and were up to 12% off for five interstitials, and probably about 20% for copper's vacancy, though one doubtful test gave 50%.", "host": {"name": "V₂N", "structure": "ε-Fe₂N type, a hexagonal metal with half its octahedral holes filled", "space_group": "P-31m (162)", "r²SCAN lattice constants, Å": [4.882, 4.882, 4.52], "r²SCAN bulk modulus, under a uniform stretch with no relaxation, GPa": 287, "supercell": "108 sites, about 11 Å or more from their images", "formation energy, eV per atom": {"r²SCAN": -1.08, "r²SCAN+rVV10": -1.13, "PBEsol": -1.12, "RPBE": -0.84}, "r²SCAN mean Bader charges, e": {"V": 0.87, "N": -1.75}}, "forms": {"as an interstitial": {"solution energy, eV": {"from H₂ gas": {"static": {"r²SCAN": -0.08, "r²SCAN+rVV10": -0.13, "PBEsol": -0.28, "RPBE": 0.09}, "with zero-point energies": {"r²SCAN": -0.04, "r²SCAN+rVV10": -0.1, "PBEsol": -0.24, "RPBE": 0.12}}}, "agreement": "r²SCAN, r²SCAN+rVV10, PBEsol and RPBE put the static solution energy from H₂ gas from -0.28 to 0.09 eV, a spread of 462% of r²SCAN's value, and differ on its sign.", "log₁₀ of the solubility in this form": {"under H₂": {"100 °C": {"r²SCAN": -3.0, "r²SCAN+rVV10": -2.3, "PBEsol": -0.4, "RPBE": -5.3}, "400 °C": {"r²SCAN": -3.5, "r²SCAN+rVV10": -3.1, "PBEsol": -2.0, "RPBE": -4.7}, "800 °C": {"r²SCAN": -3.6, "r²SCAN+rVV10": -3.4, "PBEsol": -2.7, "RPBE": -4.4}}}, "r²SCAN's lowest form": {"form": "The guest lies 2.01 Å from the nearest site, which is one of V.", "guest's nearest atoms' distances, Å": {"V": [2.01, 2.01, 2.01, 2.01, 2.01, 2.01], "N": [2.31, 2.31]}, "guest's Bader charge, e": -0.64, "guest's Bader volume, Å³": 4.6, "quanta of the guest's vibrations, meV": [91, 91, 160], "relaxation volume, Å³": 0.9, "strain energy of the fixed cell, eV": 0.0, "atoms around the guest (x y z from it, Å)": "V 0.82 -1.42 1.16; V 0.82 1.42 1.16; V 1.64 0.00 -1.16; V -1.64 0.00 1.16; V -0.82 -1.42 -1.16; V -0.82 1.42 -1.16; N 0.00 0.00 -2.31; N 0.00 0.00 2.31; N -2.44 -1.41 0.00; N -2.44 1.41 0.00; N 2.44 1.41 0.00; N 2.44 -1.41 0.00; N 0.00 2.82 0.00; N 0.00 -2.82 0.00; V -3.24 0.00 -1.16; V 3.24 0.00 1.16; V 1.62 2.80 -1.16; V 1.62 -2.80 -1.16; V -1.62 -2.80 1.16; V -1.62 2.80 1.16"}, "other low forms": [{"static energy over that form, eV": {"r²SCAN": 0.05, "r²SCAN+rVV10": 0.06, "PBEsol": 0.05, "RPBE": 0.05}, "in r²SCAN": {"form": "The guest lies 1.96 Å from the nearest site, which is one of V.", "guest's nearest atoms' distances, Å": {"V": [1.97, 1.97, 1.97, 1.97, 1.97, 1.97], "N": [2.31, 2.31]}, "guest's Bader charge, e": -0.65, "guest's Bader volume, Å³": 4.3, "quanta of the guest's vibrations, meV": [101, 101, 170], "relaxation volume, Å³": 1.0, "strain energy of the fixed cell, eV": 0.0, "atoms around the guest (x y z from it, Å)": "V 1.62 -0.01 1.12; V -0.81 1.41 1.12; V -0.82 -1.40 1.12; V 0.82 -1.40 -1.12; V 0.81 1.41 -1.12; V -1.62 -0.01 -1.12; N 0.00 0.00 2.31; N 0.00 0.00 -2.31; N 2.45 1.41 0.00; N 0.00 -2.82 0.00; N -2.45 1.41 0.00; V 1.65 -2.82 1.11; V 1.62 2.84 1.11; V 3.27 -0.02 -1.11; V -3.27 -0.02 1.11; V -1.62 2.84 -1.11; V -1.65 -2.82 -1.11"}}]}, "at the N vacancy": {"site": "N has 2 kinds of site, and its lowest vacancy found is on the Wyckoff site 2d with or without the guest.", "lone vacancy's formation energy, eV": {"r²SCAN": 3.64, "r²SCAN+rVV10": 3.81, "PBEsol": 3.77, "RPBE": 2.86}, "solution energy, with the making of the vacancy, eV": {"from H₂ gas": {"static": {"r²SCAN": 2.94, "r²SCAN+rVV10": 3.07, "PBEsol": 2.9, "RPBE": 2.37}, "with zero-point energies": {"r²SCAN": 2.99, "r²SCAN+rVV10": 3.12, "PBEsol": 2.95, "RPBE": 2.42}}}, "binding energy, eV": {"static": {"r²SCAN": 0.62, "r²SCAN+rVV10": 0.61, "PBEsol": 0.59, "RPBE": 0.57}, "with zero-point energies": {"r²SCAN": 0.61, "r²SCAN+rVV10": 0.6, "PBEsol": 0.58, "RPBE": 0.56}}, "agreement": "r²SCAN, r²SCAN+rVV10, PBEsol and RPBE put the static binding energy from 0.57 to 0.62 eV, a spread of 8% of r²SCAN's value.", "log₁₀ of the vacancies per host atom that would trap half of the guests": {"100 °C": {"r²SCAN": -9.0, "r²SCAN+rVV10": -9.0, "PBEsol": -8.7, "RPBE": -8.4}, "400 °C": {"r²SCAN": -5.2, "r²SCAN+rVV10": -5.2, "PBEsol": -5.0, "RPBE": -4.9}, "800 °C": {"r²SCAN": -3.4, "r²SCAN+rVV10": -3.4, "PBEsol": -3.3, "RPBE": -3.2}}, "in r²SCAN": {"form": "The guest is on a site of N, 0.0 Å from its centre.", "guest's nearest atoms' distances, Å": {"V": [1.98, 1.98, 1.98, 1.98, 1.98, 1.98]}, "guest's Bader charge, e": -0.74, "guest's Bader volume, Å³": 4.7, "quanta of the guest's vibrations, meV": [117, 124, 124], "relaxation volume, Å³": -1.6, "strain energy of the fixed cell, eV": 0.0, "atoms around the guest (x y z from it, Å)": "V -1.62 -0.01 1.14; V -0.80 1.41 -1.14; V -0.82 -1.40 -1.14; V 0.82 -1.40 1.14; V 0.80 1.41 1.14; V 1.62 -0.01 -1.14; N 0.00 2.82 0.00; N -2.44 -1.41 0.00; N 2.44 -1.41 0.00; V -1.61 2.83 1.15; V -1.65 -2.81 1.15; V -3.26 -0.02 -1.15; V 3.26 -0.02 1.15; V 1.65 -2.81 -1.15; V 1.61 2.83 -1.15"}}, "at the V vacancy": {"lone vacancy's formation energy, eV": {"r²SCAN": 2.73, "r²SCAN+rVV10": 2.87, "PBEsol": 2.99, "RPBE": 2.48}, "solution energy, with the making of the vacancy, eV": {"from H₂ gas": {"static": {"r²SCAN": 2.46, "r²SCAN+rVV10": 2.55, "PBEsol": 2.55, "RPBE": 2.39}, "with zero-point energies": {"r²SCAN": 2.5, "r²SCAN+rVV10": 2.6, "PBEsol": 2.61, "RPBE": 2.44}}}, "binding energy, eV": {"static": {"r²SCAN": 0.19, "r²SCAN+rVV10": 0.19, "PBEsol": 0.16, "RPBE": 0.17}, "with zero-point energies": {"r²SCAN": 0.18, "r²SCAN+rVV10": 0.18, "PBEsol": 0.14, "RPBE": 0.16}}, "agreement": "r²SCAN, r²SCAN+rVV10, PBEsol and RPBE put the static binding energy from 0.16 to 0.19 eV, a spread of 16% of r²SCAN's value.", "log₁₀ of the vacancies per host atom that would trap half of the guests": {"100 °C": {"r²SCAN": -3.6, "r²SCAN+rVV10": -3.5, "PBEsol": -3.1, "RPBE": -3.3}, "400 °C": {"r²SCAN": -2.4, "r²SCAN+rVV10": -2.4, "PBEsol": -2.1, "RPBE": -2.2}, "800 °C": {"r²SCAN": -1.8, "r²SCAN+rVV10": -1.8, "PBEsol": -1.6, "RPBE": -1.7}}, "in r²SCAN": {"form": "The guest lies 1.93 Å from the nearest site, which is one of V. Site with no atom of its own within 0.7 Å: V (2.0 Å from the guest).", "guest's nearest atoms' distances, Å": {"V": [1.93, 1.94, 1.98, 1.99, 2.01], "N": [2.3, 2.33]}, "guest's Bader charge, e": -0.57, "guest's Bader volume, Å³": 5.0, "quanta of the guest's vibrations, meV": [91, 113, 166], "relaxation volume, Å³": -2.0, "strain energy of the fixed cell, eV": 0.0, "atoms around the guest (x y z from it, Å)": "V 0.80 -1.31 -1.16; V 1.59 0.03 1.10; V -0.85 1.43 1.07; V 0.77 1.43 -1.14; V -0.81 -1.39 1.20; N -0.02 0.05 2.30; N 0.00 0.05 -2.33; N -0.05 -2.73 -0.03; N 2.43 1.45 -0.01; N -2.47 1.45 -0.02; V 1.63 -2.77 1.09; V -3.26 0.03 1.05; V -1.71 -2.75 -1.15; V 3.26 0.03 -1.12; V 1.60 2.88 1.10; V -1.65 2.86 -1.10"}}}, "run_times": ["a perfect crystal, relaxed in r²SCAN in VASP, 3 runs (1 to 9 atoms): 64 to 2,169 s each on 32 vCPUs (AMD EPYC, Intel Xeon).", "a perfect crystal, relaxed in PBEsol in VASP, 2 runs (1 to 9 atoms): 40 to 711 s each on 32 vCPUs (AMD EPYC, Intel Xeon).", "a perfect crystal, relaxed in RPBE in VASP, 2 runs (1 to 9 atoms): 37 to 875 s each on 32 vCPUs (AMD EPYC, Intel Xeon).", "a perfect crystal, relaxed in r²SCAN+rVV10 in VASP, 2 runs (1 to 9 atoms): 111 to 1,196 s each on 32 vCPUs (AMD EPYC).", "a reference gas, relaxed in r²SCAN in VASP, with its vibrations, 2 runs (2 atoms): 197 to 351 s each on 16 vCPUs (AMD EPYC).", "a reference gas, relaxed in PBEsol in VASP, with its vibrations, 2 runs (2 atoms): 131 to 195 s each on 16 vCPUs (AMD EPYC).", "a reference gas, relaxed in RPBE in VASP, with its vibrations, 2 runs (2 atoms): 90 to 185 s each on 16 vCPUs (AMD EPYC).", "a reference gas, relaxed in r²SCAN+rVV10 in VASP, with its vibrations, 2 runs (2 atoms): 550 to 1,448 s each on 16 vCPUs (AMD EPYC).", "single points in r²SCAN and r²SCAN+rVV10 in VASP, with Bader charges by critic2, and r²SCAN's levels on the fine mesh, 9 runs (107 to 109 atoms): 2,758 to 12,753 s each on 32 vCPUs (AMD EPYC, Intel Xeon).", "a PBEsol single point in VASP, on the coarse mesh, 9 runs (107 to 109 atoms): 521 to 1,028 s each on 16 vCPUs (AMD EPYC, Intel Xeon).", "a RPBE single point in VASP, on the coarse mesh, 9 runs (107 to 109 atoms): 856 to 1,355 s each on 16 vCPUs (AMD EPYC, Intel Xeon).", "a search for forms and paths with the learned potential PET-MAD-S 1.6, which only proposes structures (109 atoms): 614 s on 8 vCPUs (AMD EPYC).", "a search for forms and paths with the learned potential PET-OMat-S 1.0, which only proposes structures (109 atoms): 400 s on 8 vCPUs (Intel Xeon).", "the choice of the next runs, with any further paths from the learned potential PET-MAD-S 1.6, 4 runs: 1 to 3 s each on 4 vCPUs (AMD EPYC, Intel Xeon).", "a r²SCAN single point in VASP, to screen a proposed structure, 28 runs (107 to 109 atoms): 370 to 1,274 s each on 16 vCPUs (AMD EPYC, Intel Xeon).", "a r²SCAN relaxation in VASP, with the guest's force constants, 7 runs (108 to 109 atoms): 1,332 to 2,455 s each on 32 vCPUs (AMD EPYC).", "a r²SCAN search for a saddle in VASP, with the guest's force constants and a descent to its ends, 2 runs (109 atoms): 3,934 to 4,458 s each on 32 vCPUs (Intel Xeon).", "PBEsol single points in VASP, with and without spin, 4 runs (108 to 109 atoms): 1,548 to 2,123 s each on 16 vCPUs (AMD EPYC).", "a search for single sites' forms with the learned potential PET-MAD-S 1.6, which only proposes structures, 2 runs (107 atoms): 292 to 509 s each on 4 vCPUs (Intel Xeon).", "a search for single sites' forms with the learned potential PET-OMat-S 1.0, which only proposes structures, 2 runs (107 atoms): 285 to 390 s each on 4 vCPUs (Intel Xeon).", "a r²SCAN relaxation in VASP, 3 runs (107 atoms): 992 to 1,092 s each on 32 vCPUs (AMD EPYC).", "a search for the guest's forms at a vacancy with the learned potential PET-MAD-S 1.6, which only proposes structures, 4 runs (108 atoms): 194 to 240 s each on 8 vCPUs (AMD EPYC).", "a search for the guest's forms at a vacancy with the learned potential PET-OMat-S 1.0, which only proposes structures, 2 runs (108 atoms): 225 to 242 s each on 8 vCPUs (AMD EPYC)."]}